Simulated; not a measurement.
{"material": "Pnma GeS(001) on Fm-3m HfO₂(110)", "family": "junctions of semiconductors and insulators", "design": {"substrate": "HfO2 Fm-3m", "film": "GeS", "fit": 1}, "method": "One abrupt interface between two stoichiometric slabs in vacuum, at 0 K, with the film strained to the substrate. Indices are on the axes of each space group's standard setting. Each crystal was relaxed beforehand in r²SCAN+rVV10 in VASP. The learned potential PET-MAD ranked its faces and endings, and with D3 chose the arrangement, and but for magnetic metals and some other magnets set the film's thinning and inner displacements and each slab's far face, which DFT holds as they are. r²SCAN+rVV10 in our DFT code (PAW, 480 eV, dipole correction) relaxed up to 6 Å on each side of the interface, and the same atoms of each slab alone, for up to three pairs of endings. The values are those of the pair with the highest work of separation less the cost of its two cuts, which is the potential's less what the bare slabs gain in DFT. Band edges are those of the unstrained bulk crystals in HSE06, plus any spin–orbit shift from r²SCAN in VASP, lined up by the atoms' potentials in each slab's middle, and followed to the interface along any field there.", "check_against_measurements": {"summary": "The valence offsets were compared with published measurements on 103 pairs, whatever face was measured, and the conduction offsets on 40, many of them derived from measured gaps. They were 0.91 and 0.93 eV off (root mean square). Half of the valence offsets were within 0.38 eV, but 19 missed by over 1 eV, and the worst by 3.9 eV. Sorted afterwards, those with a face that is said to be made neutral by a partly filled plane, or with a warning of a field, did no better than predicting no change, and those with a gap of over 6 eV were about 1.2 eV off. The work and the dipole are unchecked. About a fifth of the library was added after this comparison: most of its magnets, ordered alloys and semimetals, every crystal of over 24 atoms, and those with Pr, Nd or a noble gas.", "properties": {"valence offset": {"bar": "missed, with a mean error in a change of 0.92 eV, against a bar of 0.35 and 1.76 for predicting no change", "least_change_taken_as_resolved": "0.95 eV"}, "conduction offset": {"bar": "missed, with a mean error in a change of 0.70 eV, against a bar of 0.35 and 1.42 for predicting no change", "least_change_taken_as_resolved": "0.95 eV"}}}, "known_limit": "Our DFT code often warns that a k-mesh, which is shifted off Γ, lacks the crystal's symmetry. For 107 bulk crystals with that warning, the HSE06 gaps were within 0.1 eV of VASP's. Its effect on the slabs is untested.", "warnings": ["Nothing tests how far the two crystals would react in time, or whether this interface could be grown. Other faces, endings or oxygen contents can give very different values."], "caution": "Some of these results are doubtful; see the notes after them.", "substrate": {"formula": "HfO2", "space_group": "Fm-3m", "lattice_lengths_A": [5.038, 5.038, 5.038], "face": "(110)", "cells_in_the_ending": 1, "outer_planes_before_relaxing": "HfO₂, HfO₂ at 1.8 Å", "on_the_relaxed_bare_face": "each element's outermost atom lies at a depth of 0.0 Å for O and 0.3 Å for Hf", "hse06_gap_eV": 5.43, "r2scan_rvv10_gap_without_spin_orbit_coupling_eV": 4.29, "spin_orbit_coupling_included": true, "bare_ionisation_energy_eV": 6.61, "bare_electron_affinity_eV": 1.18}, "film": {"formula": "GeS", "space_group": "Pnma", "lattice_lengths_A": [10.519, 3.602, 4.409], "face": "(001)", "cells_in_the_ending": 1, "outer_planes_before_relaxing": "Ge, S₂ at 1.6 Å, Ge at 2.2 Å", "on_the_relaxed_bare_face": "each element's outermost atom lies at a depth of 0.0 Å for Ge and 1.3 Å for S", "note": "The lattice lengths are the unstrained crystal's, and the bare levels the strained film's.", "hse06_gap_eV": 1.69, "r2scan_rvv10_gap_without_spin_orbit_coupling_eV": 1.3, "spin_orbit_coupling_included": true, "bare_ionisation_energy_eV": 5.13, "bare_electron_affinity_eV": 3.44}, "fit": "1 cell of GeS(001) on 2 of HfO₂(110), with [010] along [1-10], in 35.9 Å² and 106 atoms; the film is strained by −1.1% and −4.2% in the plane and +2.3% along its normal", "values": {"valence_offset_eV": 2.21, "conduction_offset_eV": -1.54, "work_of_separation_J_per_m2": 1.19, "shortest_distance_across_A": 1.87, "interface_dipole_eV": 0.73, "alignment": "straddling (type I), with the lower conduction edge in GeS and the higher valence edge in GeS"}, "standard_errors": {}, "definitions": {"valence_offset_eV": "The film's valence edge less the substrate's.", "conduction_offset_eV": "The film's conduction edge less the substrate's.", "work_of_separation_J_per_m2": "The energy to part the interface into two relaxed slabs, with the film still strained.", "shortest_distance_across_A": "The shortest distance between an atom of the substrate and one of the film.", "interface_dipole_eV": "How far joining raises the film's levels against the substrate's, from where a common vacuum level puts them."}, "search": ["the learned potential PET-MAD, with D3's dispersion, relaxed 32 placings, and has a work of separation of 1.21 J/m² for this one", "HfO₂ ends, before relaxing and in one cell of its face, in HfO₂, HfO₂ at 1.8 Å", "GeS ends, before relaxing and in one cell of its face, in Ge, S₂ at 1.6 Å, Ge at 2.2 Å"], "other_endings": [], "bonding": "shortest distance across 1.87 Å (Ge–O, the film's atom first); contacts within 1.17 times their covalent radii and 0.7 Å of both atoms' shortest: Ge–O 2.8 per nm² at 1.87 Å, S–Hf 5.6 per nm² at 2.66–2.69 Å", "structure": {"cell_A": [[3.562, 0.0, 0.0], [0.0, 10.076, 0.0], [0.0, 0.0, 56.0]], "symbols": "Hf O O Hf O O Hf O O Hf O O Hf O O Hf O O Hf O O Hf O O Hf O O Hf O O Hf O O Hf O O Hf O O Hf O O Hf O O Hf O O Hf O O Hf O O Hf O O Hf O O Hf O O Hf O O Ge S S Ge Ge S S Ge Ge S S Ge Ge S S Ge Ge S S Ge Ge S S Ge Ge S S Ge Ge S S Ge Ge S S Ge Ge S S Ge", "substrate_atoms": 66, "positions_from_the_learned_potential_A": [[0.0, 10.07, 6.89], [1.78, 1.21, 6.63], [1.78, 3.82, 6.63], [1.78, 2.52, 8.29], [0.0, 3.76, 8.46], [0.0, 1.26, 8.46], [3.56, 0.0, 10.31], [1.78, 1.26, 10.24], [1.78, 3.78, 10.24], [1.78, 2.52, 12.02], [0.0, 3.78, 12.02], [3.56, 1.26, 12.02], [0.0, 0.0, 13.81], [1.78, 1.26, 13.81], [1.78, 3.78, 13.81], [1.78, 2.52, 15.59], [0.0, 3.78, 15.59], [0.0, 1.26, 15.59], [0.0, 0.0, 17.37], [1.78, 1.26, 17.37], [1.78, 3.78, 17.37], [1.78, 2.52, 19.15], [0.0, 3.78, 19.15], [0.0, 1.26, 19.15], [3.56, 0.05, 20.87], [1.78, 1.43, 20.95], [1.78, 3.97, 20.91], [1.78, 2.41, 22.88], [3.56, 3.56, 22.72], [0.0, 1.08, 22.72], [3.56, 10.03, 24.41], [1.78, 1.23, 24.53], [1.78, 3.86, 24.5], [0.0, 5.03, 6.89], [1.78, 6.25, 6.63], [1.78, 8.86, 6.63], [1.78, 7.55, 8.29], [0.0, 8.8, 8.46], [0.0, 6.3, 8.46], [3.56, 5.04, 10.31], [1.78, 6.3, 10.24], [1.78, 8.82, 10.24], [1.78, 7.56, 12.02], [0.0, 8.82, 12.02], [3.56, 6.3, 12.02], [0.0, 5.04, 13.81], [1.78, 6.3, 13.81], [1.78, 8.82, 13.81], [1.78, 7.56, 15.59], [0.0, 8.82, 15.59], [0.0, 6.3, 15.59], [0.0, 5.04, 17.37], [1.78, 6.3, 17.37], [1.78, 8.82, 17.37], [1.78, 7.56, 19.15], [0.0, 8.82, 19.15], [0.0, 6.3, 19.15], [0.0, 5.04, 20.88], [1.78, 6.48, 20.96], [1.78, 8.98, 20.98], [1.78, 7.57, 22.78], [3.56, 8.65, 22.77], [3.56, 6.12, 22.76], [0.0, 4.88, 24.34], [1.78, 6.35, 24.6], [1.78, 8.84, 24.57], [0.01, 2.17, 49.37], [1.79, 1.17, 48.1], [0.0, 4.2, 48.02], [1.78, 8.82, 47.52], [1.79, 3.78, 46.45], [0.01, 9.18, 45.95], [1.78, 6.12, 45.77], [3.56, 1.45, 45.22], [0.0, 6.46, 44.19], [1.78, 1.09, 43.63], [0.0, 4.13, 43.46], [1.78, 8.84, 42.9], [1.78, 3.8, 41.87], [0.0, 9.17, 41.31], [1.78, 6.14, 41.2], [3.56, 1.44, 40.65], [3.56, 6.48, 39.61], [1.77, 1.11, 39.06], [0.0, 4.13, 38.95], [1.78, 8.84, 38.39], [1.78, 3.8, 37.36], [0.0, 9.17, 36.8], [1.78, 6.14, 36.69], [3.56, 1.44, 36.14], [3.56, 6.48, 35.1], [1.77, 1.11, 34.55], [0.0, 4.13, 34.44], [1.78, 8.84, 33.88], [1.78, 3.8, 32.85], [0.0, 9.17, 32.3], [1.78, 6.13, 32.11], [3.56, 1.49, 31.72], [3.56, 6.4, 30.51], [1.78, 1.08, 30.15], [0.0, 3.99, 30.09], [1.79, 8.94, 28.13], [1.78, 3.07, 28.72], [0.01, 0.05, 27.12], [0.0, 5.55, 26.93], [1.78, 7.01, 26.31]], "relaxed_positions_A": [[0.0, 10.07, 6.89], [1.78, 1.21, 6.63], [1.78, 3.82, 6.63], [1.78, 2.52, 8.29], [0.0, 3.76, 8.46], [0.0, 1.26, 8.46], [3.56, 0.0, 10.31], [1.78, 1.26, 10.24], [1.78, 3.78, 10.24], [1.78, 2.52, 12.02], [0.0, 3.78, 12.02], [3.56, 1.26, 12.02], [0.0, 0.0, 13.81], [1.78, 1.26, 13.81], [1.78, 3.78, 13.81], [1.78, 2.52, 15.59], [0.0, 3.78, 15.59], [0.0, 1.26, 15.59], [0.0, 0.0, 17.37], [1.78, 1.26, 17.37], [1.78, 3.78, 17.37], [1.78, 2.52, 19.15], [0.0, 3.78, 19.15], [0.0, 1.26, 19.15], [3.56, 0.05, 20.89], [1.78, 1.45, 20.95], [1.78, 3.99, 20.89], [1.78, 2.42, 22.89], [3.56, 3.57, 22.7], [0.0, 1.09, 22.72], [3.56, 10.03, 24.41], [1.78, 1.24, 24.53], [1.78, 3.87, 24.48], [0.0, 5.03, 6.89], [1.78, 6.25, 6.63], [1.78, 8.86, 6.63], [1.78, 7.55, 8.29], [0.0, 8.8, 8.46], [0.0, 6.3, 8.46], [3.56, 5.04, 10.31], [1.78, 6.3, 10.24], [1.78, 8.82, 10.24], [1.78, 7.56, 12.02], [0.0, 8.82, 12.02], [3.56, 6.3, 12.02], [0.0, 5.04, 13.81], [1.78, 6.3, 13.81], [1.78, 8.82, 13.81], [1.78, 7.56, 15.59], [0.0, 8.82, 15.59], [0.0, 6.3, 15.59], [0.0, 5.04, 17.37], [1.78, 6.3, 17.37], [1.78, 8.82, 17.37], [1.78, 7.56, 19.15], [0.0, 8.82, 19.15], [0.0, 6.3, 19.15], [0.0, 5.05, 20.9], [1.78, 6.5, 20.97], [1.78, 9.0, 20.96], [1.78, 7.57, 22.81], [3.56, 8.66, 22.74], [3.56, 6.13, 22.77], [0.0, 4.88, 24.35], [1.78, 6.35, 24.62], [1.78, 8.86, 24.53], [0.01, 2.11, 49.31], [1.79, 1.11, 48.04], [0.0, 4.14, 47.96], [1.78, 8.76, 47.46], [1.79, 3.71, 46.38], [0.0, 9.12, 45.89], [1.78, 6.06, 45.71], [3.56, 1.39, 45.15], [-0.0, 6.4, 44.13], [1.78, 1.03, 43.57], [0.0, 4.07, 43.4], [1.78, 8.78, 42.84], [1.78, 3.74, 41.81], [0.0, 9.11, 41.25], [1.78, 6.08, 41.14], [3.56, 1.38, 40.59], [3.56, 6.41, 39.55], [1.77, 1.05, 39.0], [0.0, 4.07, 38.89], [1.78, 8.78, 38.33], [1.78, 3.74, 37.3], [0.0, 9.11, 36.73], [1.78, 6.08, 36.63], [3.56, 1.38, 36.07], [3.56, 6.41, 35.04], [1.77, 1.05, 34.49], [0.0, 4.07, 34.38], [1.78, 8.78, 33.82], [1.78, 3.74, 32.79], [-0.0, 9.11, 32.21], [1.78, 6.11, 32.11], [3.56, 1.39, 31.65], [3.56, 6.41, 30.51], [1.78, 1.04, 30.04], [-0.0, 3.96, 30.11], [1.78, 8.98, 28.17], [1.78, 3.1, 28.7], [-0.0, 0.07, 27.1], [-0.0, 5.5, 26.94], [1.78, 6.97, 26.38]], "largest_force_eV_per_A": 0.109}, "notes_on_the_results": {"warnings": ["The joined cell has rearranged, moving an atom of S in GeS by 2.0 Å, and another search could end elsewhere."]}, "run_times": ["structure search with the learned potential PET-MAD and D3 (106 atoms): 274 s on 16 vCPUs (AMD EPYC).", "r²SCAN+rVV10 potentials and edges of a bulk crystal in our DFT code, 2 runs (3 to 8 atoms): 6 to 7 s each on 16 vCPUs (Intel Xeon).", "HSE06 band edges of a bulk crystal in our DFT code, 2 runs (3 to 8 atoms): 6 to 8 s each on 16 vCPUs (AMD EPYC, Intel Xeon).", "r²SCAN+rVV10 relaxation of a slab in our DFT code, 3 runs (40 to 106 atoms): 68 to 669 s each on 16 vCPUs (AMD EPYC, Intel Xeon).", "r²SCAN+rVV10 single point of a slab in our DFT code, 3 runs (40 to 106 atoms): 21 to 125 s each on 16 vCPUs (AMD EPYC, Intel Xeon)."]}